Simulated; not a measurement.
{"series": "Adsorption of the compounds MMe3 on GaN(0001), with NH₂ on three in four of the top Ga atoms and NH₃ on the rest", "what_changes": "the central atom M", "about": "These values are gathered from the members' own records, and the series may have further members that aren't given here. A pair of members is compared in the methods that have both. The methods disagree on it if two put it in opposite orders, each by more than any stated margin, and it's otherwise too close to tell if one is within that margin. Signs are counted likewise. A percentage is null where the mean size is within the margin. Agreement between methods doesn't show that they're right.", "quantities": [{"quantity": "adsorption energy, in eV", "methods_and_checks": ["Plane-wave PAW DFT, with one adsorbate in a periodic slab's cell. A learned potential proposed the poses, r²SCAN+rVV10 relaxed the best, and the other functionals took its lowest structure, which they relaxed again on metals and left as it was elsewhere, so another form may be lower in them. Each value is for the lowest structure found in which the adsorbate stays whole, counted from the clean slab and the free adsorbate, and is negative for binding. A member that reacted in every start, or in effect in its lowest structure, is missing. Reactions weren't searched for and no barrier was calculated, so a member with no remark on a lower product may be only metastable too. Members can also differ in their cell, as each one's coverage shows, and unlike surfaces in their slab's thickness and in how fully they're ended."], "members": [{"member": "AlMe3", "note": "1.0 per nm²; Al bonded to the surface's N at 2.09 Å; counted from the monomer, though its vapour can be largely dimers; its class is unchecked against measurements", "r²SCAN+rVV10": -1.15, "rev-vdW-DF2": -0.91, "RPBE-D3": -0.99, "HSE06-D3": -1.17, "ωB97M-V": -1.13}, {"member": "GaMe3", "note": "1.0 per nm²; Ga bonded to the surface's N at 2.30 Å; its class is unchecked against measurements", "r²SCAN+rVV10": -0.82, "rev-vdW-DF2": -0.6, "RPBE-D3": -0.68, "HSE06-D3": -0.81, "ωB97M-V": -0.81}, {"member": "InMe3", "note": "1.0 per nm²; In partly bonded to the surface's N at 2.53 Å; its class is unchecked against measurements", "r²SCAN+rVV10": -0.89, "rev-vdW-DF2": -0.67, "RPBE-D3": -0.73, "HSE06-D3": -0.9, "ωB97M-V": -0.89}], "agreement": {"margin": 0.05, "all methods": {"on_each_member's_sign": {"agree": 3, "disagree": 0}, "on_each_pair's_order": {"agree": 2, "disagree": 0, "too_close_to_tell": 1}}, "rev-vdW-DF2 against r²SCAN+rVV10": {"on_each_member's_sign": {"agree": 3, "disagree": 0}, "on_each_pair's_order": {"agree": 3, "disagree": 0}, "mean_difference": 0.227, "mean_absolute_difference_as_percent_of_the_mean_size": 23.8, "mean_absolute_difference_in_changes_between_members_as_percent_of_their_mean_size": 6.1}, "RPBE-D3 against r²SCAN+rVV10": {"on_each_member's_sign": {"agree": 3, "disagree": 0}, "on_each_pair's_order": {"agree": 2, "disagree": 0, "too_close_to_tell": 1}, "mean_difference": 0.153, "mean_absolute_difference_as_percent_of_the_mean_size": 16.1, "mean_absolute_difference_in_changes_between_members_as_percent_of_their_mean_size": 6.1}, "HSE06-D3 against r²SCAN+rVV10": {"on_each_member's_sign": {"agree": 3, "disagree": 0}, "on_each_pair's_order": {"agree": 3, "disagree": 0}, "mean_difference": -0.00667, "mean_absolute_difference_as_percent_of_the_mean_size": 1.4, "mean_absolute_difference_in_changes_between_members_as_percent_of_their_mean_size": 9.1}, "ωB97M-V against r²SCAN+rVV10": {"on_each_member's_sign": {"agree": 3, "disagree": 0}, "on_each_pair's_order": {"agree": 3, "disagree": 0}, "mean_difference": 0.01, "mean_absolute_difference_as_percent_of_the_mean_size": 1.0, "mean_absolute_difference_in_changes_between_members_as_percent_of_their_mean_size": 6.1}}}]}